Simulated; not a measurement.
{"formula": "MgRuGa2", "space_group": "P2_1/c", "property": "Bader charges", "method": {"name": "r²SCAN, with Bader's analysis of the density", "program": "our DFT code", "known_error": "In our tests on over 100 crystals, our DFT code's and VASP's mean charges of an element differed by 0.01 e in the median, and by about 0.3 e at most, in perchlorates, where our DFT code's match a calculation with all the electrons."}, "notes": ["A Bader charge is not an oxidation state: in a salt it's usually smaller, and in an alloy it also counts how the atoms share the space.", "Our own script averages the atoms' charges, and gives any maximum of the density on a bond between two like atoms of a non-metal or metalloid to those atoms.", "Electrons between the atoms, as in an electride, count as an atom's unless the density has a maximum there."], "values": {"mean_charges_e": {"Mg": 1.58, "Ru": -1.49, "Ga": -0.04}, "mean_basin_volumes_Å3": {"Mg": 6.3, "Ru": 24.2, "Ga": 17.6}}, "structure": {"cell": {"a": 5.272, "b": 7.419, "c": 8.318, "beta": 125.97}, "sites": [["Mg", "4e", 0.1859, 0.0463, 0.3004], ["Ru", "4e", 0.3017, 0.1037, 0.6948], ["Ga", "4e", 0.2115, 0.7201, 0.0823], ["Ga", "4e", 0.3894, 0.1409, 0.0274]], "relaxed_in": "r²SCAN", "starting_structure": "a guess, made by putting other elements into another crystal's structure, and relaxing or resizing it with learned potentials"}, "ground_state": {"method": "r²SCAN", "program": "our DFT code", "energy_above_hull_meV_per_atom": 0, "magnetic_order": "none"}, "run_times": {"this_property": ["Our DFT code, r²SCAN single point with Bader charges (16 atoms, 350 k-points): 30 s on 16 vCPUs (AMD EPYC)."]}}